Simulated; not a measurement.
{"material": "R-3m PdCoO₂(01-12) on P2₁/c As₂Se₃(010)", "family": "metals on semiconductors and insulators", "design": {"substrate": "As2Se3", "film": "PdCoO2", "fit": 1}, "method": "One abrupt interface between two stoichiometric slabs in vacuum, at 0 K, with the film strained to the substrate. Indices are on the axes of each space group's standard setting. Each crystal was relaxed beforehand in r²SCAN+rVV10 in VASP. The learned potential PET-MAD ranked its faces and endings, and with D3 chose the arrangement, and but for magnetic metals and some other magnets set the film's thinning and inner displacements and each slab's far face, which DFT holds as they are. r²SCAN+rVV10 in our DFT code (PAW, 480 eV, dipole correction) relaxed up to 6 Å on each side of the interface, and the same atoms of each slab alone, for up to three pairs of endings. The values are those of the pair with the highest work of separation less the cost of its two cuts, which is the potential's less what the bare slabs gain in DFT. Band edges are those of the unstrained bulk crystals in HSE06, plus any spin–orbit shift from r²SCAN in VASP, lined up by the atoms' potentials in each slab's middle, and followed to the interface along any field there.", "check_against_measurements": {"summary": "The barriers were compared with published measurements on 249 pairs, whatever face was measured and with a pair's two barriers related by its measured gap, and were 0.45 eV off for electrons and 0.53 for holes (root mean square), with the largest misses on wide gaps. Their differences between two substrates under one metal beat predicting none, though for electrons only narrowly without the gaps of over 5 eV, but those between two metals on one substrate didn't: they were 0.44 eV off against 0.38, though 70% of those measured at 0.2 eV or more had the right sign. The works were compared with those of 62 pairs, mostly from liquid drops on ceramics or glass and then raised by 28% (the median by which the solid metals' calculated surface energies exceed their liquids' measured surface tensions), and were 0.76 J/m² too high on average, most of all on nitrides, SiC and diamond, and their differences were worse than predicting none (1.04 against 0.54 J/m²). The dipole is unchecked. Where two metals' barriers were calculated to differ by 0.65 eV or more, the measured difference was typically a third of that, so a ranking of metals is the calculation's, and may not hold in real contacts. The 25 electron barriers that were calculated at 0.6 eV or less, with 1.5 eV or more for holes, were 0.5 eV too low on average. About a fifth of the library was added after this comparison: most of its magnets, ordered alloys and semimetals, every crystal of over 24 atoms, and those with Pr, Nd or a noble gas. Eleven electron barriers with those metals, seven of them Cr's, were then 0.77 eV off, or 0.43 without Cr on BN, which was 2.2 eV too low. Three more were stopped unfinished.", "properties": {"electron barrier": {"bar": "missed, with an error in a change of substrate of 0.63 eV, against a bar of 0.40 and 1.31 for predicting no change", "least_change_taken_as_resolved": "0.65 eV"}, "hole barrier": {"bar": "missed, with an error in a change of substrate of 0.80 eV, against a bar of 0.40 and 1.71 for predicting no change", "least_change_taken_as_resolved": "0.8 eV"}}, "failed": {"a barrier's change between two metals on one substrate": "an error of 0.44 eV, against a bar of 0.40 and 0.38 for predicting no change", "work of separation": "an error in a change of 1.04 J/m², against a bar of 0.45 and 0.54 for predicting no change"}}, "warnings": ["Nothing tests how far the two crystals would react in time, or whether this interface could be grown. Other faces, endings or oxygen contents can give very different values."], "caution": "Some of these results are doubtful; see the notes after them.", "substrate": {"formula": "As2Se3", "space_group": "P2_1/c", "lattice_lengths_A": [4.306, 9.982, 12.828], "face": "(010)", "cells_in_the_ending": 1, "outer_planes_before_relaxing": "Se₂, As₂Se at 1.0 Å, As₂Se at 2.2 Å, Se₂ at 3.0 Å", "on_the_relaxed_bare_face": "each element's outermost atom lies at a depth of 0.0 Å for Se and 0.8 Å for As", "hse06_gap_eV": 1.96, "r2scan_rvv10_gap_without_spin_orbit_coupling_eV": 1.47, "spin_orbit_coupling_included": true, "bare_ionisation_energy_eV": 5.66, "bare_electron_affinity_eV": 3.69}, "film": {"formula": "PdCoO2", "space_group": "R-3m", "lattice_lengths_A": [2.817, 2.817, 17.74], "face": "(01-12)", "cells_in_the_ending": 1, "outer_planes_before_relaxing": "O, PdCo at 0.5 Å, O at 1.1 Å, O at 2.4 Å", "on_the_relaxed_bare_face": "each element's outermost atom lies at a depth of 0.0 Å for O, 0.5 Å for Co and 0.6 Å for Pd", "note": "The lattice lengths are the unstrained crystal's, and the bare levels the strained film's.", "bare_work_function_eV": 5.07}, "fit": "6 cells of PdCoO₂(01-12) on 2 of As₂Se₃(010), with [2-1-10] along [100], in 104.4 Å² and 220 atoms; the film is strained by +2.0% and −1.2% in the plane and −0.1% along its normal", "values": {"electron_barrier_eV": 1.03, "hole_barrier_eV": 0.94, "work_of_separation_J_per_m2": 0.69, "shortest_distance_across_A": 2.44, "interface_dipole_eV": 0.35}, "standard_errors": {}, "definitions": {"electron_barrier_eV": "The substrate's conduction edge less the Fermi level.", "hole_barrier_eV": "The Fermi level less the substrate's valence edge.", "work_of_separation_J_per_m2": "The energy to part the interface into two relaxed slabs, with the film still strained.", "shortest_distance_across_A": "The shortest distance between an atom of the substrate and one of the film.", "interface_dipole_eV": "How far joining raises the film's levels against the substrate's, from where a common vacuum level puts them."}, "search": ["the learned potential PET-MAD, with D3's dispersion, relaxed 32 placings, and has a work of separation of 0.64 J/m² for this one", "As₂Se₃ ends, before relaxing and in one cell of its face, in Se₂, As₂Se at 1.0 Å, As₂Se at 2.2 Å, Se₂ at 3.0 Å", "PdCoO₂ ends, before relaxing and in one cell of its face, in O, PdCo at 0.5 Å, O at 1.1 Å, O at 2.4 Å"], "other_endings": [], "bonding": "shortest distance across 2.44 Å (Co–Se, the film's atom first); contacts within 1.17 times their covalent radii and 0.7 Å of both atoms' shortest: Co–Se 2.9 per nm² at 2.44–2.81 Å, Pd–As 1.0 per nm² at 2.66 Å, Pd–Se 1.9 per nm² at 2.78–2.79 Å", "structure": {"cell_A": [[8.613, 0.0, 0.0], [-0.109, 12.122, 0.0], [0.0, 0.0, 50.4]], "symbols": "Se Se As As Se Se As As Se Se Se Se As As Se Se As As Se Se Se Se As As Se Se As As Se Se Se Se As As Se Se As As Se Se Se Se As As Se Se As As Se Se Se Se As As Se Se As As Se Se Se Se As As Se Se As As Se Se Se Se As As Se Se As As Se Se Se Se As As Se Se As As Se Se Se Se As As Se Se As As Se Se O Co Pd O O Co Pd O O Co Pd O O Co Pd O O Co Pd O O Co Pd O O Co Pd O O Co Pd O O Co Pd O O Co Pd O O Co Pd O O Co Pd O O Co Pd O O Co Pd O O Co Pd O O Co Pd O O Co Pd O O Co Pd O O Co Pd O O Co Pd O O Co Pd O O Co Pd O O Co Pd O O Co Pd O O Co Pd O O Co Pd O O Co Pd O O Co Pd O O Co Pd O O Co Pd O", "substrate_atoms": 100, "positions_from_the_learned_potential_A": [[2.31, 10.37, 7.62], [2.38, 4.96, 7.77], [3.85, 12.05, 8.47], [3.94, 3.3, 8.61], [0.33, 7.64, 8.67], [2.53, 1.57, 9.61], [1.75, 9.35, 9.7], [1.75, 6.02, 9.82], [0.17, 11.0, 10.53], [0.22, 4.33, 10.7], [4.12, 7.92, 12.6], [4.18, 1.18, 12.89], [2.62, 6.2, 13.45], [2.61, 2.86, 13.67], [1.81, 10.65, 13.72], [4.01, 4.59, 14.68], [0.4, 8.92, 14.72], [0.52, 0.13, 14.94], [1.97, 7.25, 15.5], [2.02, 1.86, 15.79], [2.17, 10.26, 17.59], [2.23, 4.88, 17.88], [3.68, 11.99, 18.44], [3.8, 3.2, 18.66], [0.18, 7.53, 18.71], [2.39, 1.47, 19.67], [1.59, 9.26, 19.71], [1.58, 5.93, 19.93], [0.02, 10.94, 20.49], [0.07, 4.2, 20.78], [4.12, 7.92, 22.59], [4.18, 1.18, 22.87], [2.62, 6.2, 23.43], [2.61, 2.86, 23.65], [1.81, 10.65, 23.7], [4.01, 4.59, 24.66], [0.4, 8.92, 24.7], [0.52, 0.13, 24.92], [1.97, 7.25, 25.49], [2.02, 1.86, 25.77], [2.36, 10.27, 27.78], [2.45, 4.96, 28.03], [3.87, 12.05, 28.43], [4.0, 3.24, 28.55], [0.46, 7.59, 29.09], [2.57, 1.55, 29.54], [1.84, 9.35, 29.98], [1.74, 5.87, 30.28], [0.14, 11.02, 30.73], [8.5, 4.3, 30.68], [6.62, 10.37, 7.62], [6.69, 4.96, 7.77], [8.16, 12.05, 8.47], [8.25, 3.3, 8.61], [4.64, 7.64, 8.67], [6.84, 1.57, 9.61], [6.05, 9.35, 9.7], [6.05, 6.02, 9.82], [4.48, 11.0, 10.53], [4.52, 4.33, 10.7], [8.43, 7.92, 12.6], [8.48, 1.18, 12.89], [6.92, 6.2, 13.45], [6.91, 2.86, 13.67], [6.11, 10.65, 13.72], [8.32, 4.59, 14.68], [4.71, 8.92, 14.72], [4.82, 0.13, 14.94], [6.28, 7.25, 15.5], [6.33, 1.86, 15.79], [6.48, 10.26, 17.59], [6.53, 4.88, 17.88], [7.99, 11.99, 18.44], [8.1, 3.2, 18.66], [4.49, 7.53, 18.71], [6.7, 1.47, 19.67], [5.9, 9.26, 19.71], [5.89, 5.93, 19.93], [4.33, 10.94, 20.49], [4.38, 4.2, 20.78], [8.43, 7.92, 22.59], [8.48, 1.18, 22.87], [6.92, 6.2, 23.43], [6.91, 2.86, 23.65], [6.11, 10.65, 23.7], [8.32, 4.59, 24.66], [4.71, 8.92, 24.7], [4.82, 0.13, 24.92], [6.28, 7.25, 25.49], [6.33, 1.86, 25.77], [6.72, 10.3, 27.59], [6.78, 4.99, 27.78], [8.2, 12.0, 28.47], [8.27, 3.23, 28.49], [4.58, 7.62, 28.81], [6.82, 1.51, 29.42], [6.09, 9.29, 29.7], [6.18, 6.05, 29.9], [4.65, 11.11, 30.56], [4.71, 4.28, 30.71], [6.97, 6.75, 42.78], [5.53, 5.73, 42.24], [6.95, 8.62, 42.2], [6.97, 4.53, 41.78], [5.54, 6.11, 40.44], [6.97, 4.99, 39.93], [5.51, 8.03, 39.9], [5.54, 3.88, 39.39], [6.97, 5.49, 38.1], [5.54, 4.38, 37.58], [6.95, 7.41, 37.57], [6.98, 3.26, 37.03], [5.54, 4.87, 35.76], [6.98, 3.76, 35.2], [5.52, 6.79, 35.25], [5.49, 8.71, 34.72], [6.98, 4.27, 33.38], [5.49, 9.12, 32.91], [6.95, 6.22, 32.91], [6.92, 8.1, 32.37], [7.02, 0.69, 42.78], [5.48, 11.79, 42.24], [7.0, 2.56, 42.2], [6.92, 10.59, 41.78], [5.59, 0.05, 40.44], [6.92, 11.06, 39.93], [5.57, 1.97, 39.9], [5.48, 9.94, 39.39], [6.92, 11.55, 38.1], [5.48, 10.44, 37.58], [7.0, 1.34, 37.57], [6.92, 9.32, 37.04], [5.48, 10.94, 35.76], [6.92, 9.83, 35.22], [5.57, 0.74, 35.24], [5.55, 2.65, 34.68], [6.91, 10.32, 33.38], [5.53, 3.11, 32.86], [7.0, 0.17, 32.93], [6.98, 2.04, 32.38], [1.23, 6.75, 42.78], [8.4, 5.73, 42.24], [1.2, 8.62, 42.2], [1.23, 4.53, 41.78], [8.41, 6.11, 40.44], [1.23, 4.99, 39.93], [8.38, 8.03, 39.9], [8.41, 3.88, 39.39], [1.23, 5.49, 38.1], [8.41, 4.38, 37.58], [1.21, 7.41, 37.57], [1.23, 3.26, 37.04], [8.41, 4.88, 35.75], [1.23, 3.77, 35.22], [8.39, 6.79, 35.23], [8.36, 8.71, 34.68], [1.26, 4.26, 33.39], [8.35, 9.17, 32.88], [1.22, 6.21, 32.89], [1.18, 8.1, 32.35], [1.28, 0.69, 42.78], [8.35, 11.79, 42.24], [1.26, 2.56, 42.2], [1.18, 10.59, 41.78], [8.46, 0.05, 40.44], [1.18, 11.06, 39.93], [8.44, 1.97, 39.9], [8.36, 9.94, 39.39], [1.18, 11.55, 38.1], [8.36, 10.44, 37.58], [1.26, 1.34, 37.57], [1.18, 9.32, 37.04], [8.36, 10.94, 35.75], [1.18, 9.82, 35.22], [8.44, 0.74, 35.23], [8.41, 2.65, 34.67], [1.2, 10.3, 33.39], [8.43, 3.11, 32.84], [1.28, 0.13, 32.91], [1.27, 2.01, 32.37], [4.1, 6.75, 42.78], [2.66, 5.73, 42.24], [4.08, 8.62, 42.2], [4.1, 4.53, 41.78], [2.67, 6.11, 40.44], [4.1, 4.99, 39.93], [2.64, 8.03, 39.9], [2.67, 3.88, 39.39], [4.1, 5.49, 38.1], [2.67, 4.38, 37.58], [4.08, 7.41, 37.57], [4.11, 3.26, 37.05], [2.67, 4.87, 35.76], [4.11, 3.76, 35.23], [2.64, 6.79, 35.24], [2.62, 8.7, 34.7], [4.09, 4.25, 33.44], [2.63, 9.11, 32.9], [4.08, 6.19, 32.93], [4.07, 8.07, 32.37], [4.15, 0.69, 42.78], [2.61, 11.79, 42.24], [4.13, 2.56, 42.2], [4.05, 10.59, 41.78], [2.72, 0.05, 40.44], [4.05, 11.06, 39.93], [2.69, 1.97, 39.9], [2.61, 9.94, 39.39], [4.05, 11.55, 38.1], [2.61, 10.44, 37.58], [4.13, 1.34, 37.57], [4.05, 9.32, 37.05], [2.61, 10.93, 35.75], [4.05, 9.82, 35.23], [2.69, 0.72, 35.23], [2.67, 2.64, 34.72], [4.05, 10.29, 33.41], [2.68, 3.04, 32.93], [4.14, 0.12, 32.93], [4.09, 2.0, 32.4]], "relaxed_positions_A": [[2.31, 10.37, 7.62], [2.38, 4.96, 7.77], [3.85, 12.05, 8.47], [3.94, 3.3, 8.61], [0.33, 7.64, 8.67], [2.53, 1.57, 9.61], [1.75, 9.35, 9.7], [1.75, 6.02, 9.82], [0.17, 11.0, 10.53], [0.22, 4.33, 10.7], [4.12, 7.92, 12.6], [4.18, 1.18, 12.89], [2.62, 6.2, 13.45], [2.61, 2.86, 13.67], [1.81, 10.65, 13.72], [4.01, 4.59, 14.68], [0.4, 8.92, 14.72], [0.52, 0.13, 14.94], [1.97, 7.25, 15.5], [2.02, 1.86, 15.79], [2.17, 10.26, 17.59], [2.23, 4.88, 17.88], [3.68, 11.99, 18.44], [3.8, 3.2, 18.66], [0.18, 7.53, 18.71], [2.39, 1.47, 19.67], [1.59, 9.26, 19.71], [1.58, 5.93, 19.93], [0.02, 10.94, 20.49], [0.07, 4.2, 20.78], [4.12, 7.92, 22.59], [4.18, 1.18, 22.87], [2.62, 6.2, 23.43], [2.61, 2.86, 23.65], [1.81, 10.65, 23.7], [4.01, 4.59, 24.66], [0.4, 8.92, 24.7], [0.52, 0.13, 24.92], [1.97, 7.25, 25.49], [2.02, 1.86, 25.77], [2.32, 10.19, 27.78], [2.4, 4.92, 28.03], [3.83, 11.98, 28.38], [3.97, 3.2, 28.51], [0.48, 7.54, 29.08], [2.57, 1.48, 29.52], [1.86, 9.3, 29.99], [1.72, 5.81, 30.32], [0.13, 10.97, 30.73], [8.48, 4.24, 30.68], [6.62, 10.37, 7.62], [6.69, 4.96, 7.77], [8.16, 12.05, 8.47], [8.25, 3.3, 8.61], [4.64, 7.64, 8.67], [6.84, 1.57, 9.61], [6.05, 9.35, 9.7], [6.05, 6.02, 9.82], [4.48, 11.0, 10.53], [4.52, 4.33, 10.7], [8.43, 7.92, 12.6], [8.48, 1.18, 12.89], [6.92, 6.2, 13.45], [6.91, 2.86, 13.67], [6.11, 10.65, 13.72], [8.32, 4.59, 14.68], [4.71, 8.92, 14.72], [4.82, 0.13, 14.94], [6.28, 7.25, 15.5], [6.33, 1.86, 15.79], [6.48, 10.26, 17.59], [6.53, 4.88, 17.88], [7.99, 11.99, 18.44], [8.1, 3.2, 18.66], [4.49, 7.53, 18.71], [6.7, 1.47, 19.67], [5.9, 9.26, 19.71], [5.89, 5.93, 19.93], [4.33, 10.94, 20.49], [4.38, 4.2, 20.78], [8.43, 7.92, 22.59], [8.48, 1.18, 22.87], [6.92, 6.2, 23.43], [6.91, 2.86, 23.65], [6.11, 10.65, 23.7], [8.32, 4.59, 24.66], [4.71, 8.92, 24.7], [4.82, 0.13, 24.92], [6.28, 7.25, 25.49], [6.33, 1.86, 25.77], [6.72, 10.2, 27.57], [6.75, 4.94, 27.79], [8.17, 11.91, 28.46], [8.26, 3.19, 28.47], [4.58, 7.56, 28.81], [6.81, 1.45, 29.4], [6.09, 9.25, 29.7], [6.13, 5.98, 29.94], [4.63, 11.09, 30.51], [4.65, 4.22, 30.71], [6.97, 6.77, 42.79], [5.53, 5.75, 42.24], [6.95, 8.64, 42.2], [6.97, 4.55, 41.79], [5.54, 6.13, 40.44], [6.97, 5.01, 39.94], [5.51, 8.05, 39.91], [5.54, 3.9, 39.4], [6.97, 5.51, 38.11], [5.54, 4.4, 37.58], [6.95, 7.42, 37.58], [6.98, 3.28, 37.04], [5.54, 4.9, 35.76], [6.98, 3.78, 35.21], [5.52, 6.81, 35.24], [5.49, 8.72, 34.72], [6.98, 4.28, 33.38], [5.48, 9.14, 32.91], [6.95, 6.24, 32.92], [6.92, 8.13, 32.36], [7.02, 0.71, 42.79], [5.48, 11.81, 42.24], [7.0, 2.58, 42.2], [6.92, 10.61, 41.79], [5.59, 0.07, 40.44], [6.92, 11.07, 39.94], [5.56, 1.99, 39.91], [5.48, 9.96, 39.4], [6.92, 11.57, 38.11], [5.48, 10.46, 37.58], [7.0, 1.36, 37.58], [6.92, 9.34, 37.05], [5.48, 10.96, 35.76], [6.92, 9.84, 35.22], [5.57, 0.76, 35.26], [5.56, 2.66, 34.7], [6.9, 10.34, 33.4], [5.53, 3.11, 32.88], [6.99, 0.19, 32.96], [6.97, 2.05, 32.36], [1.22, 6.77, 42.79], [8.4, 5.75, 42.24], [1.2, 8.64, 42.2], [1.23, 4.55, 41.79], [8.41, 6.13, 40.44], [1.23, 5.01, 39.94], [8.38, 8.05, 39.91], [8.41, 3.9, 39.4], [1.23, 5.51, 38.11], [8.41, 4.4, 37.58], [1.2, 7.42, 37.58], [1.23, 3.28, 37.05], [8.41, 4.9, 35.76], [1.23, 3.78, 35.23], [8.39, 6.81, 35.23], [8.36, 8.72, 34.68], [1.25, 4.27, 33.4], [8.34, 9.19, 32.87], [1.2, 6.23, 32.9], [1.17, 8.12, 32.34], [1.28, 0.71, 42.79], [8.35, 11.81, 42.24], [1.26, 2.58, 42.2], [1.18, 10.61, 41.79], [8.46, 0.07, 40.44], [1.17, 11.07, 39.94], [8.44, 1.99, 39.91], [8.36, 9.96, 39.4], [1.18, 11.57, 38.11], [8.35, 10.46, 37.58], [1.26, 1.36, 37.58], [1.18, 9.34, 37.05], [8.36, 10.96, 35.76], [1.18, 9.83, 35.22], [8.44, 0.76, 35.24], [8.41, 2.66, 34.69], [1.2, 10.32, 33.41], [8.43, 3.12, 32.85], [1.28, 0.16, 32.94], [1.28, 2.03, 32.38], [4.1, 6.77, 42.79], [2.66, 5.75, 42.24], [4.07, 8.64, 42.2], [4.1, 4.55, 41.79], [2.66, 6.13, 40.44], [4.1, 5.01, 39.94], [2.64, 8.05, 39.91], [2.67, 3.9, 39.4], [4.1, 5.51, 38.11], [2.67, 4.4, 37.58], [4.08, 7.42, 37.58], [4.11, 3.28, 37.06], [2.67, 4.89, 35.77], [4.11, 3.77, 35.24], [2.64, 6.81, 35.25], [2.61, 8.72, 34.71], [4.1, 4.26, 33.45], [2.63, 9.13, 32.9], [4.09, 6.21, 32.95], [4.07, 8.09, 32.37], [4.15, 0.71, 42.79], [2.61, 11.81, 42.24], [4.13, 2.58, 42.2], [4.05, 10.61, 41.79], [2.72, 0.07, 40.44], [4.05, 11.07, 39.94], [2.69, 1.99, 39.91], [2.61, 9.96, 39.4], [4.05, 11.57, 38.11], [2.61, 10.46, 37.58], [4.13, 1.36, 37.58], [4.05, 9.34, 37.06], [2.61, 10.95, 35.76], [4.05, 9.83, 35.23], [2.69, 0.74, 35.24], [2.67, 2.66, 34.74], [4.04, 10.3, 33.42], [2.68, 3.06, 32.95], [4.13, 0.14, 32.97], [4.09, 2.01, 32.43]], "largest_force_eV_per_A": 0.02}, "notes_on_the_results": {"known_limit": "Against measurements of liquid metals on crystals with a gap, this method's works of separation did worse than predicting no change. They are those of ideal, clean faces, and can be many times the measured ones, above all on diamond, SiC and nitrides. "}, "run_times": ["structure search with the learned potential PET-MAD and D3 (220 atoms): 524 s on 16 vCPUs (AMD EPYC).", "r²SCAN+rVV10 potentials and edges of a bulk crystal in our DFT code (20 atoms): 7 s on 16 vCPUs (AMD EPYC).", "HSE06 band edges of a bulk crystal in our DFT code (20 atoms): 35 s on 16 vCPUs (AMD EPYC).", "r²SCAN+rVV10 relaxation of a slab in our DFT code, 3 runs (100 to 220 atoms): 81 to 1,069 s each on 16 vCPUs (AMD EPYC).", "r²SCAN+rVV10 single point of a slab in our DFT code (220 atoms): 805 s on 60 vCPUs (Intel Xeon).", "r²SCAN+rVV10 single point of a slab in our DFT code, 2 runs (100 to 120 atoms): 223 to 254 s each on 16 vCPUs (AMD EPYC, Intel Xeon)."]}